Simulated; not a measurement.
{"material": "Cmcm SrSn(010) on P-6m2 InSe(0001)", "family": "metals on semiconductors and insulators", "design": {"substrate": "InSe P-6m2", "film": "SrSn", "fit": 1}, "method": "One abrupt interface between two stoichiometric slabs in vacuum, at 0 K, with the film strained to the substrate. Indices are on the axes of each space group's standard setting. Each crystal was relaxed beforehand in r²SCAN+rVV10 in VASP. The learned potential PET-MAD ranked its faces and endings, and with D3 chose the arrangement, and but for magnetic metals and some other magnets set the film's thinning and inner displacements and each slab's far face, which DFT holds as they are. r²SCAN+rVV10 in our DFT code (PAW, 480 eV, dipole correction) relaxed up to 6 Å on each side of the interface, and the same atoms of each slab alone, for up to three pairs of endings. The values are those of the pair with the highest work of separation less the cost of its two cuts, which is the potential's less what the bare slabs gain in DFT. Band edges are those of the unstrained bulk crystals in HSE06, plus any spin–orbit shift from r²SCAN in VASP, lined up by the atoms' potentials in each slab's middle, and followed to the interface along any field there.", "check_against_measurements": {"summary": "The barriers were compared with published measurements on 249 pairs, whatever face was measured and with a pair's two barriers related by its measured gap, and were 0.45 eV off for electrons and 0.53 for holes (root mean square), with the largest misses on wide gaps. Their differences between two substrates under one metal beat predicting none, though for electrons only narrowly without the gaps of over 5 eV, but those between two metals on one substrate didn't: they were 0.44 eV off against 0.38, though 70% of those measured at 0.2 eV or more had the right sign. The works were compared with those of 62 pairs, mostly from liquid drops on ceramics or glass and then raised by 28% (the median by which the solid metals' calculated surface energies exceed their liquids' measured surface tensions), and were 0.76 J/m² too high on average, most of all on nitrides, SiC and diamond, and their differences were worse than predicting none (1.04 against 0.54 J/m²). The dipole is unchecked. Where two metals' barriers were calculated to differ by 0.65 eV or more, the measured difference was typically a third of that, so a ranking of metals is the calculation's, and may not hold in real contacts. The 25 electron barriers that were calculated at 0.6 eV or less, with 1.5 eV or more for holes, were 0.5 eV too low on average. About a fifth of the library was added after this comparison: most of its magnets, ordered alloys and semimetals, every crystal of over 24 atoms, and those with Pr, Nd or a noble gas. Eleven electron barriers with those metals, seven of them Cr's, were then 0.77 eV off, or 0.43 without Cr on BN, which was 2.2 eV too low. Three more were stopped unfinished.", "properties": {"electron barrier": {"bar": "missed, with an error in a change of substrate of 0.63 eV, against a bar of 0.40 and 1.31 for predicting no change", "least_change_taken_as_resolved": "0.65 eV"}, "hole barrier": {"bar": "missed, with an error in a change of substrate of 0.80 eV, against a bar of 0.40 and 1.71 for predicting no change", "least_change_taken_as_resolved": "0.8 eV"}}, "failed": {"a barrier's change between two metals on one substrate": "an error of 0.44 eV, against a bar of 0.40 and 0.38 for predicting no change", "work of separation": "an error in a change of 1.04 J/m², against a bar of 0.45 and 0.54 for predicting no change"}}, "known_limit": "Against measurements of liquid metals on crystals with a gap, this method's works of separation did worse than predicting no change. They are those of ideal, clean faces, and can be many times the measured ones, above all on diamond, SiC and nitrides.", "warnings": ["Nothing tests how far the two crystals would react in time, or whether this interface could be grown. Other faces, endings or oxygen contents can give very different values."], "caution": "Some of these results are doubtful; see the notes after them.", "substrate": {"formula": "InSe", "space_group": "P-6m2", "lattice_lengths_A": [4.026, 4.026, 16.891], "face": "(0001)", "cells_in_the_ending": 1, "outer_planes_before_relaxing": "Se, In at 1.3 Å", "on_the_relaxed_bare_face": "each element's outermost atom lies at a depth of 0.0 Å for Se and 1.3 Å for In", "hse06_gap_eV": 1.1, "r2scan_rvv10_gap_without_spin_orbit_coupling_eV": 0.79, "spin_orbit_coupling_included": true, "bare_ionisation_energy_eV": 5.66, "bare_electron_affinity_eV": 4.56}, "film": {"formula": "SrSn", "space_group": "Cmcm", "lattice_lengths_A": [5.071, 12.067, 4.5], "face": "(010)", "cells_in_the_ending": 1, "outer_planes_before_relaxing": "Sr, Sn at 0.7 Å, Sn at 2.6 Å", "on_the_relaxed_bare_face": "each element's outermost atom lies at a depth of 0.0 Å for Sr and 0.6 Å for Sn", "note": "The lattice lengths are the unstrained crystal's, and the bare levels the strained film's.", "bare_work_function_eV": 2.06}, "fit": "5 cells of SrSn(010) on 8 of InSe(0001), with [20-1] along [5-4-10], in 112.3 Å² and 168 atoms; the film is strained by +3.6% and −5.0% in the plane and +0.7% along its normal", "values": {"electron_barrier_eV": -0.27, "hole_barrier_eV": 1.37, "work_of_separation_J_per_m2": 0.73, "shortest_distance_across_A": 3.12, "interface_dipole_eV": -2.23}, "standard_errors": {"electron_barrier_eV": 0.27, "hole_barrier_eV": 0.27, "interface_dipole_eV": 0.27}, "definitions": {"electron_barrier_eV": "The substrate's conduction edge less the Fermi level.", "hole_barrier_eV": "The Fermi level less the substrate's valence edge.", "work_of_separation_J_per_m2": "The energy to part the interface into two relaxed slabs, with the film still strained.", "shortest_distance_across_A": "The shortest distance between an atom of the substrate and one of the film.", "interface_dipole_eV": "How far joining raises the film's levels against the substrate's, from where a common vacuum level puts them.", "standard_errors": "Rough allowances for tied endings, a field in a slab, charge in r²SCAN's bands or a semimetal's gap on the k-mesh. They aren't statistical, and leave out the method's own error."}, "search": ["the learned potential PET-MAD, with D3's dispersion, relaxed 32 placings, and has a work of separation of 0.80 J/m² for this one", "InSe ends, before relaxing and in one cell of its face, in Se, In at 1.3 Å", "SrSn ends, before relaxing and in one cell of its face, in Sr, Sn at 0.7 Å, Sn at 2.6 Å"], "other_endings": [], "bonding": "shortest distance across 3.12 Å (Sr–Se, the film's atom first); contacts within 1.17 times their covalent radii and 0.7 Å of both atoms' shortest: Sr–Se 9.8 per nm² at 3.12–3.60 Å", "structure": {"cell_A": [[-2.013, 10.46, 0.0], [-10.065, -3.487, 0.0], [0.0, 0.0, 56.0]], "symbols": "Se In In Se Se In In Se Se In In Se Se In In Se Se In In Se Se In In Se Se In In Se Se In In Se Se In In Se Se In In Se Se In In Se Se In In Se Se In In Se Se In In Se Se In In Se Se In In Se Se In In Se Se In In Se Se In In Se Se In In Se Se In In Se Se In In Se Se In In Se Se In In Se Se In In Se Se In In Se Se In In Se Se In In Se Se In In Se Se In In Se Se In In Se Se In In Se Sr Sn Sn Sr Sr Sn Sn Sr Sr Sn Sn Sr Sr Sn Sn Sr Sr Sn Sn Sr Sr Sn Sn Sr Sr Sn Sn Sr Sr Sn Sn Sr Sr Sn Sn Sr Sr Sn Sn Sr", "substrate_atoms": 128, "positions_from_the_learned_potential_A": [[-8.05, 0.01, 6.62], [-8.05, 2.33, 7.89], [-8.05, 2.32, 10.68], [-8.05, 0.0, 11.95], [-6.04, 1.16, 15.07], [-8.05, 0.0, 16.33], [-8.05, 0.0, 19.12], [-6.04, 1.16, 20.39], [-8.05, 0.0, 23.51], [-8.05, 2.32, 24.78], [-8.05, 2.32, 27.57], [-8.05, 0.0, 28.84], [-6.04, 1.16, 31.96], [-8.06, -0.01, 33.17], [-8.04, -0.09, 35.98], [-6.05, 1.09, 37.34], [-10.06, 3.49, 6.62], [-10.06, 5.82, 7.89], [-10.06, 5.81, 10.68], [-10.06, 3.49, 11.95], [-8.05, 4.65, 15.07], [-10.06, 3.49, 16.33], [-10.06, 3.49, 19.12], [-8.05, 4.65, 20.39], [-10.06, 3.49, 23.51], [-10.06, 5.81, 24.78], [-10.06, 5.81, 27.57], [-10.06, 3.49, 28.84], [-8.05, 4.65, 31.96], [-10.06, 3.49, 33.21], [-10.01, 3.43, 36.04], [-8.02, 4.67, 37.42], [-4.02, 0.01, 6.62], [-4.02, 2.33, 7.89], [-4.03, 2.32, 10.68], [-4.03, 0.0, 11.95], [-2.01, 1.16, 15.07], [-4.03, 0.0, 16.33], [-4.03, 0.0, 19.12], [-2.01, 1.16, 20.39], [-4.03, 0.0, 23.51], [-4.03, 2.32, 24.78], [-4.03, 2.32, 27.57], [-4.03, 0.0, 28.84], [-2.01, 1.16, 31.96], [-4.03, -0.0, 33.18], [-4.0, -0.04, 35.99], [-2.02, 1.12, 37.38], [-6.03, 3.49, 6.62], [-6.03, 5.82, 7.89], [-6.04, 5.81, 10.68], [-6.04, 3.49, 11.95], [-4.03, 4.65, 15.07], [-6.04, 3.49, 16.33], [-6.04, 3.49, 19.12], [-4.03, 4.65, 20.39], [-6.04, 3.49, 23.51], [-6.04, 5.81, 24.78], [-6.04, 5.81, 27.57], [-6.04, 3.49, 28.84], [-4.03, 4.65, 31.96], [-6.04, 3.49, 33.2], [-6.01, 3.45, 36.04], [-3.99, 4.62, 37.44], [-8.05, 6.98, 6.62], [-6.03, -1.16, 7.89], [-6.04, -1.16, 10.68], [-8.05, 6.97, 11.95], [-6.04, 8.14, 15.07], [-8.05, 6.97, 16.33], [-8.05, 6.97, 19.12], [-6.04, 8.14, 20.39], [-8.05, 6.97, 23.51], [-6.04, -1.16, 24.78], [-6.04, -1.16, 27.57], [-8.05, 6.97, 28.84], [-6.04, 8.14, 31.96], [-8.05, 6.98, 33.21], [-8.01, 6.99, 36.05], [-5.95, 8.11, 37.39], [-10.06, -3.48, 6.62], [-10.06, -1.16, 7.89], [-10.06, -1.16, 10.68], [0.0, 0.0, 11.95], [-8.05, -2.32, 15.07], [0.0, 0.0, 16.33], [0.0, 0.0, 19.12], [-8.05, -2.32, 20.39], [0.0, 0.0, 23.51], [-10.06, -1.16, 24.78], [-10.06, -1.16, 27.57], [0.0, 0.0, 28.84], [-8.05, -2.32, 31.96], [-10.06, -3.48, 33.21], [-10.03, -3.47, 36.04], [-8.01, -2.36, 37.46], [-2.01, 3.49, 6.62], [-2.01, 5.82, 7.89], [-2.01, 5.81, 10.68], [-2.01, 3.49, 11.95], [-10.06, 1.16, 15.07], [-2.01, 3.49, 16.33], [-2.01, 3.49, 19.12], [-10.06, 1.16, 20.39], [-2.01, 3.49, 23.51], [-2.01, 5.81, 24.78], [-2.01, 5.81, 27.57], [-2.01, 3.49, 28.84], [-10.06, 1.16, 31.96], [-2.02, 3.49, 33.18], [-2.01, 3.43, 36.0], [-10.05, 1.08, 37.38], [-4.02, 6.98, 6.62], [-4.02, 9.3, 7.89], [-4.03, 9.3, 10.68], [-4.03, 6.97, 11.95], [-2.01, 8.14, 15.07], [-4.03, 6.97, 16.33], [-4.03, 6.97, 19.12], [-2.01, 8.14, 20.39], [-4.03, 6.97, 23.51], [-4.03, 9.3, 24.78], [-4.03, 9.3, 27.57], [-4.03, 6.97, 28.84], [-2.01, 8.14, 31.96], [-4.02, 6.98, 33.21], [-3.97, 6.93, 36.04], [-1.94, 8.14, 37.37], [-8.97, 2.82, 49.38], [-1.73, 4.21, 48.83], [-8.38, 5.26, 46.89], [-11.2, 3.17, 46.15], [-8.37, 5.27, 43.4], [-11.2, 3.17, 42.75], [-8.98, 2.82, 40.89], [-1.79, 4.21, 39.96], [-10.18, -2.06, 49.38], [-2.94, -0.67, 48.83], [-9.58, 0.38, 46.89], [-2.34, 1.77, 46.15], [-9.59, 0.38, 43.4], [-2.34, 1.78, 42.76], [-10.2, -2.07, 40.89], [-2.91, -0.66, 39.95], [-3.33, 7.01, 49.38], [-6.16, 4.91, 48.83], [-2.74, 9.45, 46.89], [-5.56, 7.35, 46.15], [-2.73, 9.45, 43.39], [-5.56, 7.36, 42.78], [-3.34, 7.02, 40.91], [-6.1, 4.95, 39.96], [-4.54, 2.13, 49.38], [-7.37, 0.03, 48.83], [-3.95, 4.57, 46.89], [-6.77, 2.47, 46.15], [-3.95, 4.56, 43.41], [-6.76, 2.48, 42.74], [-4.56, 2.12, 40.88], [-7.45, -0.01, 39.95], [-7.76, 7.7, 49.38], [-10.59, 5.61, 48.83], [-5.16, -0.31, 46.89], [-7.97, -2.41, 46.15], [-5.16, -0.31, 43.39], [-7.97, -2.4, 42.76], [-7.75, 7.72, 40.9], [-10.47, 5.67, 39.92]], "relaxed_positions_A": [[-8.05, 0.01, 6.62], [-8.05, 2.33, 7.89], [-8.05, 2.32, 10.68], [-8.05, 0.0, 11.95], [-6.04, 1.16, 15.07], [-8.05, 0.0, 16.33], [-8.05, 0.0, 19.12], [-6.04, 1.16, 20.39], [-8.05, 0.0, 23.51], [-8.05, 2.32, 24.78], [-8.05, 2.32, 27.57], [-8.05, 0.0, 28.84], [-6.04, 1.16, 31.96], [-8.07, 0.02, 33.19], [-7.83, -0.22, 35.95], [-5.84, 0.97, 37.32], [-10.06, 3.49, 6.62], [-10.06, 5.82, 7.89], [-10.06, 5.81, 10.68], [-10.06, 3.49, 11.95], [-8.05, 4.65, 15.07], [-10.06, 3.49, 16.33], [-10.06, 3.49, 19.12], [-8.05, 4.65, 20.39], [-10.06, 3.49, 23.51], [-10.06, 5.81, 24.78], [-10.06, 5.81, 27.57], [-10.06, 3.49, 28.84], [-8.05, 4.65, 31.96], [-10.17, 3.55, 33.35], [-8.83, 2.73, 35.62], [-7.8, 4.63, 37.42], [-4.02, 0.01, 6.62], [-4.02, 2.33, 7.89], [-4.03, 2.32, 10.68], [-4.03, 0.0, 11.95], [-2.01, 1.16, 15.07], [-4.03, 0.0, 16.33], [-4.03, 0.0, 19.12], [-2.01, 1.16, 20.39], [-4.03, 0.0, 23.51], [-4.03, 2.32, 24.78], [-4.03, 2.32, 27.57], [-4.03, 0.0, 28.84], [-2.01, 1.16, 31.96], [-4.03, -0.0, 33.17], [-3.84, -0.13, 35.93], [-1.89, 1.05, 37.28], [-6.03, 3.49, 6.62], [-6.03, 5.82, 7.89], [-6.04, 5.81, 10.68], [-6.04, 3.49, 11.95], [-4.03, 4.65, 15.07], [-6.04, 3.49, 16.33], [-6.04, 3.49, 19.12], [-4.03, 4.65, 20.39], [-6.04, 3.49, 23.51], [-6.04, 5.81, 24.78], [-6.04, 5.81, 27.57], [-6.04, 3.49, 28.84], [-4.03, 4.65, 31.96], [-6.06, 3.49, 33.23], [-5.84, 3.35, 36.01], [-3.78, 4.6, 37.39], [-8.05, 6.98, 6.62], [-6.03, -1.16, 7.89], [-6.04, -1.16, 10.68], [-8.05, 6.97, 11.95], [-6.04, 8.14, 15.07], [-8.05, 6.97, 16.33], [-8.05, 6.97, 19.12], [-6.04, 8.14, 20.39], [-8.05, 6.97, 23.51], [-6.04, -1.16, 24.78], [-6.04, -1.16, 27.57], [-8.05, 6.97, 28.84], [-6.04, 8.14, 31.96], [-8.05, 6.96, 33.21], [-7.91, 6.86, 36.03], [-5.82, 8.03, 37.27], [-10.06, -3.48, 6.62], [-10.06, -1.16, 7.89], [-10.06, -1.16, 10.68], [0.0, 0.0, 11.95], [-8.05, -2.32, 15.07], [0.0, 0.0, 16.33], [0.0, 0.0, 19.12], [-8.05, -2.32, 20.39], [0.0, 0.0, 23.51], [-10.06, -1.16, 24.78], [-10.06, -1.16, 27.57], [0.0, 0.0, 28.84], [-8.05, -2.32, 31.96], [-10.05, -3.49, 33.22], [-9.88, -3.62, 36.02], [-7.88, -2.53, 37.46], [-2.01, 3.49, 6.62], [-2.01, 5.82, 7.89], [-2.01, 5.81, 10.68], [-2.01, 3.49, 11.95], [-10.06, 1.16, 15.07], [-2.01, 3.49, 16.33], [-2.01, 3.49, 19.12], [-10.06, 1.16, 20.39], [-2.01, 3.49, 23.51], [-2.01, 5.81, 24.78], [-2.01, 5.81, 27.57], [-2.01, 3.49, 28.84], [-10.06, 1.16, 31.96], [-2.0, 3.5, 33.18], [-1.83, 3.4, 35.97], [-9.88, 0.87, 37.4], [-4.02, 6.98, 6.62], [-4.02, 9.3, 7.89], [-4.03, 9.3, 10.68], [-4.03, 6.97, 11.95], [-2.01, 8.14, 15.07], [-4.03, 6.97, 16.33], [-4.03, 6.97, 19.12], [-2.01, 8.14, 20.39], [-4.03, 6.97, 23.51], [-4.03, 9.3, 24.78], [-4.03, 9.3, 27.57], [-4.03, 6.97, 28.84], [-2.01, 8.14, 31.96], [-4.01, 6.97, 33.23], [-3.74, 6.9, 36.02], [-1.68, 8.01, 37.15], [-8.9, 2.79, 49.36], [-1.67, 4.18, 48.81], [-8.31, 5.23, 46.87], [-11.13, 3.13, 46.13], [-8.31, 5.23, 43.35], [-11.12, 3.13, 42.73], [-8.91, 2.78, 40.86], [-1.71, 4.17, 39.94], [-10.11, -2.09, 49.36], [-2.87, -0.7, 48.81], [-9.52, 0.35, 46.87], [-2.27, 1.74, 46.13], [-9.52, 0.33, 43.36], [-2.27, 1.74, 42.72], [-10.14, -2.13, 40.84], [-2.88, -0.71, 39.88], [-3.27, 6.97, 49.36], [-6.1, 4.87, 48.81], [-2.67, 9.41, 46.87], [-5.49, 7.32, 46.13], [-2.67, 9.41, 43.35], [-5.5, 7.32, 42.73], [-3.27, 7.0, 40.87], [-6.0, 4.93, 39.95], [-4.48, 2.09, 49.36], [-7.3, -0.01, 48.81], [-3.88, 4.53, 46.87], [-6.7, 2.44, 46.13], [-3.88, 4.53, 43.38], [-6.69, 2.45, 42.72], [-4.49, 2.07, 40.85], [-7.45, -0.08, 39.87], [-7.7, 7.67, 49.36], [-10.52, 5.57, 48.81], [-5.09, -0.35, 46.87], [-7.91, -2.44, 46.13], [-5.1, -0.35, 43.35], [-7.91, -2.45, 42.71], [-7.7, 7.68, 40.84], [-10.47, 5.57, 39.81]], "largest_force_eV_per_A": 0.053}, "notes_on_the_results": {"warnings": ["The Fermi level has reached r²SCAN's own conduction band, whose carriers hold it back, so the barriers are less sure. The edges are read just behind the relaxed atoms.", "A negative barrier's size isn't reliable, since the edges were corrected after the charge had settled, and the k-mesh misses the band's extremum. It means that there is little or no barrier, and that the other is about the gap.", "The joined cell has rearranged, moving an atom of In in InSe by 1.5 Å, and another search could end elsewhere."]}, "run_times": ["structure search with the learned potential PET-MAD and D3 (168 atoms): 185 s on 16 vCPUs (AMD EPYC).", "r²SCAN+rVV10 potentials and edges of a bulk crystal in our DFT code (8 atoms): 7 s on 16 vCPUs (AMD EPYC).", "HSE06 band edges of a bulk crystal in our DFT code (8 atoms): 10 s on 16 vCPUs (AMD EPYC).", "r²SCAN+rVV10 relaxation of a slab in our DFT code, 3 runs (128 to 168 atoms): 187 to 3,733 s each on 16 vCPUs (Intel Xeon).", "r²SCAN+rVV10 single point of a slab in our DFT code, 2 runs (128 to 168 atoms): 228 to 478 s each on 60 vCPUs (Intel Xeon).", "r²SCAN+rVV10 relaxation of a slab in our DFT code (40 atoms): 123 s on 16 vCPUs (Intel Xeon).", "r²SCAN+rVV10 single point of a slab in our DFT code (40 atoms): 169 s on 16 vCPUs (Intel Xeon)."]}